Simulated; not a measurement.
{"property": "nucleation of a metal on a surface: a small cluster, flat against heaped", "metal": "Ir", "atoms": 2, "substrate": "Ru(0001)", "series": ["Ir clusters on Ru(0001), by the number of atoms", "Clusters of 2 atoms on Ru(0001), by the metal", "Clusters of 2 Ir atoms, by the substrate"], "slab": "The slab was cut from the bulk crystal, and its lowest 32 atoms are held. Its cell has 64 atoms.", "method": "Plane-wave PAW DFT, with a dipole correction, a 3×3 k-mesh and 0.15 eV of Gaussian smearing, from which the energies are extrapolated to none. r²SCAN+rVV10 (cutoff 570 eV) chose the structures. RPBE (420 eV) and PBEsol (420 eV) relaxed those again wherever they give a value, with no wider search. Each of these has its own lattice constant, with r²SCAN+rVV10's c/a. In the DFT code each final energy had a search for lower electronic states with collinear spins, which doesn't try every magnetic order. There is no spin–orbit, zero-point or thermal term, and no vibrations were calculated. The free atom is in each method's lowest state, which needn't be the real atom's.", "search": "The learned potentials PET-MAD-S v1.6.0 and PET-OMat-S v1.0.0 (with D3) relaxed 200 random, grown and altered starts, and any that split or came within 4.3 Å of its periodic image was dropped. r²SCAN+rVV10 at 450 eV on a 2×2 k-mesh shifted off Γ began to relax 4 of their low structures, and went on with 2, of which 2 had the full settings. A potential also chose some of the relaxations' steps, but every structure here ends on DFT's own forces (at most 0.06 eV/Å, or 0.08 in the other relaxed methods).", "definitions": "A cluster is heaped if an atom sits on top of others, or stands over 1.2 Å above one and clearly further from the slab, so an upright one counts. Any other is called flat, and can be tilted, puckered or even three-dimensional. Either may be a saddle. One under which a bond of the slab has parted counts apart, as reacted. Reactions, alloying and defects weren't searched for. But for their difference, the energies are of the lower of flat and heaped, and a positive binding is a gain.", "known_errors": "This method missed our own marks against measurements. In r²SCAN+rVV10, dimers' binding on metals had a median error of 47% (0.09 eV; always guessing the measured median gives 34%), too strong in 6 of 14, with the right sign in 10 of 11 changes over 0.1 eV. Lone atoms' binding, nearly all on metals, had a median error of 26% (0.53 eV; always guessing the measured median gives 15%), too strong in 21 of 26, with the right sign in 48 of 62 changes over 0.1 eV. Whether the flat cluster of six is the lower gave the observed wetting in 50 of 59 pairs, and wrongly said 'wets' in 9 and 'does not wet' in 0, while guessing that metals alone are wetted gets 50. No nitride, silica or passivated face was among these. A search of twice the effort from another seed, on 25 random pairs of this sort, ended over 0.1 eV lower for 8 of 129 structures and as much higher for 1 (by at most 1.2 eV, or 11% of that one's binding against free atoms). It found 6 forms that the first hadn't, and missed 3. With a denser mesh (and a metal one layer thicker) or a wider sheet, the binding per atom of 12 clusters of four against free atoms moved by at most 0.09 eV (2%). Heaped less flat moved by at most 0.11 eV (10% of its mean size), but for one case whose new search missed the lowest heap, by 2.0 eV.", "energies_eV": {"heaped less flat, for the whole cluster (positive if flat is lower)": {"r²SCAN+rVV10": 2.91, "RPBE": 2.45, "PBEsol": 3.17}, "binding per atom, against lone adatoms": {"r²SCAN+rVV10": 0.21, "RPBE": 0.16, "PBEsol": 0.24}, "binding of the last atom, against a lone adatom": {"r²SCAN+rVV10": 0.41, "RPBE": 0.31, "PBEsol": 0.48}, "energy per atom over the bulk metal": {"r²SCAN+rVV10": 1.24, "RPBE": 0.95, "PBEsol": 1.26}, "binding per atom, against free atoms": {"r²SCAN+rVV10": 6.34, "RPBE": 5.58, "PBEsol": 7.11}}, "agreement_on_the_sign": {"heaped less flat, for the whole cluster (positive if flat is lower)": "all 3 methods agree", "binding per atom, against lone adatoms": "all 3 methods agree"}, "structures_in_r²SCAN+rVV10": {"surface_cell_ang": [[10.79, 0.0], [5.39, 9.34]], "flat": {"shape": "a line", "raised_atoms": 0, "distances_between_neighbours_ang": [2.51], "each_atom's_nearest_in_the_slab_ang": ["Ru 2.39, Ru 2.48, Ru 2.54", "Ru 2.39, Ru 2.48, Ru 2.54"], "heights_over_the_clean_slab's_highest_atom_but_H_ang": [1.88, 1.88], "largest_move_of_a_slab_atom_but_H_ang": 0.18, "bader_charge_e": -0.59, "atoms'_Hirshfeld_moments_muB": [0.0, 0.0], "moment_of_the_cell_muB": 0.0, "work_function_eV": 4.85, "binding_within_the_cluster_lifted_off_and_frozen_eV": 3.47, "binding_of_that_frozen_cluster_to_the_slab_eV": 9.21, "distance_to_its_periodic_image_ang": 8.3, "atoms_from_its_middle_ang": ["Ir -0.63 -1.09 0.00", "Ir 0.63 1.09 0.00"], "nearest_slab_atoms_ang": ["Ru 2.04 0.40 -1.80", "Ru 0.67 -1.97 -1.80", "Ru -0.90 0.52 -1.86", "Ru -2.21 -1.90 -1.81", "Ru 0.54 2.87 -1.81"]}, "heaped": {"shape": "a line", "raised_atoms": 1, "distances_between_neighbours_ang": [2.26], "each_atom's_nearest_in_the_slab_ang": ["Ru 4.35", "Ru 2.43, Ru 2.43, Ru 2.43"], "heights_over_the_clean_slab's_highest_atom_but_H_ang": [4.06, 1.8], "largest_move_of_a_slab_atom_but_H_ang": 0.14, "bader_charge_e": -0.35, "atoms'_Hirshfeld_moments_muB": [1.5, 0.1], "moment_of_the_cell_muB": 1.2, "work_function_eV": 5.01, "binding_within_the_cluster_lifted_off_and_frozen_eV": 4.02, "binding_of_that_frozen_cluster_to_the_slab_eV": 5.75, "distance_to_its_periodic_image_ang": 10.8, "atoms_from_its_middle_ang": ["Ir 0.00 0.00 1.13", "Ir 0.00 0.00 -1.13"], "nearest_slab_atoms_ang": ["Ru 1.47 -0.84 -2.87", "Ru 0.01 1.70 -2.87", "Ru -1.46 -0.84 -2.88"]}}, "lone_adatom": {"binding_against_the_free_atom_eV": {"r²SCAN+rVV10": 6.13, "RPBE": 5.43, "PBEsol": 6.87}, "in_r²SCAN+rVV10": {"each_atom's_nearest_in_the_slab_ang": ["Ru 2.41, Ru 2.41, Ru 2.41"], "heights_over_the_clean_slab's_highest_atom_but_H_ang": [1.76], "largest_move_of_a_slab_atom_but_H_ang": 0.17, "bader_charge_e": -0.35, "atoms'_Hirshfeld_moments_muB": [0.0], "moment_of_the_cell_muB": 0.0, "work_function_eV": 4.85}}, "free_atom's_unpaired_electrons": {"r²SCAN+rVV10": 3.0, "RPBE": 3.0, "PBEsol": 3.0}, "bulk_metal_cohesive_energy_eV": {"r²SCAN+rVV10": 7.58, "RPBE": 6.53, "PBEsol": 8.38}, "clean_slab_in_r²SCAN+rVV10": {"work_function_eV": 5.15}, "run_times": ["search for a cluster's structures on the learned potential PET-MAD-S v1.6.0, 2 runs (65 to 66 atoms): 109 to 232 s each on 8 vCPUs (AMD EPYC, Intel Xeon).", "search for a cluster's structures on the learned potential PET-OMat-S v1.0.0, 2 runs (65 to 66 atoms): 88 to 186 s each on 8 vCPUs (AMD EPYC).", "r²SCAN+rVV10 points of a first look at a cluster (first steps chosen on PET-MAD-S v1.6.0, corrected to them), in the DFT code, 4 runs (65 to 66 atoms): 287 to 749 s each on 8 vCPUs (AMD EPYC).", "r²SCAN+rVV10 points of a first look at a cluster (first steps chosen on PET-OMat-S v1.0.0, corrected to them), in the DFT code, 3 runs (65 to 66 atoms): 248 to 472 s each on 8 vCPUs (AMD EPYC).", "r²SCAN+rVV10 points that relax a cluster, with the search for lower states (first steps chosen on PET-OMat-S v1.0.0, corrected to them), in the DFT code (66 atoms): 1,478 s on 16 vCPUs (AMD EPYC).", "r²SCAN+rVV10 points that relax a cluster, with the search for lower states (first steps chosen on PET-MAD-S v1.6.0, corrected to them), in the DFT code, 2 runs (65 to 66 atoms): 2,588 to 4,410 s each on 16 vCPUs (AMD EPYC).", "RPBE points that relax a cluster, with the search for lower states (first steps chosen on PET-OMat-S v1.0.0, corrected to them), in the DFT code (66 atoms): 327 s on 16 vCPUs (AMD EPYC).", "PBEsol points that relax a cluster, with the search for lower states (first steps chosen on PET-OMat-S v1.0.0, corrected to them), in the DFT code (66 atoms): 312 s on 16 vCPUs (AMD EPYC).", "r²SCAN+rVV10 single points of a cluster lifted off its slab, with the search for lower states, in the DFT code, 2 runs (2 atoms): 130 to 527 s each on 8 vCPUs (AMD EPYC, Intel Xeon).", "RPBE points that relax a cluster, with the search for lower states (first steps chosen on PET-MAD-S v1.6.0, corrected to them), in the DFT code, 2 runs (65 to 66 atoms): 342 to 671 s each on 16 vCPUs (AMD EPYC).", "PBEsol points that relax a cluster, with the search for lower states (first steps chosen on PET-MAD-S v1.6.0, corrected to them), in the DFT code, 2 runs (65 to 66 atoms): 336 to 381 s each on 16 vCPUs (AMD EPYC, Intel Xeon).", "r²SCAN+rVV10 relaxation of a bulk metal in the DFT code, 2 runs (1 to 2 atoms): 12 s each on 8 vCPUs (AMD EPYC).", "r²SCAN+rVV10 relaxation of a clean slab (64 atoms): 989 s on 16 vCPUs (AMD EPYC).", "test of whether clusters break a slab's bonds, on the learned potential PET-MAD-S v1.6.0 (68 atoms): 127 s on 4 vCPUs (AMD EPYC).", "test of whether clusters break a slab's bonds, on the learned potential PET-OMat-S v1.0.0 (68 atoms): 74 s on 4 vCPUs (AMD EPYC).", "RPBE relaxation of a bulk metal in the DFT code, 2 runs (1 to 2 atoms): 8 to 9 s each on 8 vCPUs (AMD EPYC).", "RPBE relaxation of a clean slab, 2 runs (64 atoms): 16 to 204 s each on 16 vCPUs (AMD EPYC).", "PBEsol relaxation of a bulk metal in the DFT code, 2 runs (1 to 2 atoms): 8 s each on 8 vCPUs (AMD EPYC).", "PBEsol relaxation of a clean slab, 2 runs (64 atoms): 16 to 181 s each on 16 vCPUs (AMD EPYC).", "r²SCAN+rVV10 single point of a clean slab, with the search for lower states, in the DFT code (64 atoms): 2,012 s on 16 vCPUs (AMD EPYC).", "r²SCAN+rVV10 states of a free atom in the DFT code (1 atoms): 242 s on 8 vCPUs (AMD EPYC).", "RPBE single point of a clean slab, with the search for lower states, in the DFT code (64 atoms): 220 s on 16 vCPUs (AMD EPYC).", "RPBE states of a free atom in the DFT code (1 atoms): 49 s on 8 vCPUs (AMD EPYC).", "PBEsol single point of a clean slab, with the search for lower states, in the DFT code (64 atoms): 203 s on 16 vCPUs (AMD EPYC).", "PBEsol states of a free atom in the DFT code (1 atoms): 30 s on 8 vCPUs (AMD EPYC)."]}